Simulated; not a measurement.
{"formula": "Cs4Al2S5", "space_group": "P-1", "property": "band gap", "method": {"name": "HSE06, without phonons or spin–orbit coupling, but for the values that name the coupling", "program": "dft", "known_error": "In our tests on crystals other than halides to which it gave 4 to 6 eV, HSE06 missed 14 measured band gaps by 0.4 eV on average, nearly always too narrow, and 28 edges of absorption by as much, either way."}, "values": {"band_gap_eV": 4.09, "gap_type": "direct", "valence_top_at": "Γ", "conduction_bottom_at": "Γ", "least_direct_gap_eV": 4.09, "band_gap_with_spin_orbit_eV": 4.09}, "structure": {"cell": {"a": 7.593, "b": 8.999, "c": 10.73, "alpha": 77.48, "beta": 85.97, "gamma": 80.38}, "sites": [["Cs", "2i", 0.0546, 0.1064, 0.2525], ["Cs", "2i", 0.2184, 0.5737, 0.3717], ["Cs", "2i", 0.4027, 0.7935, 0.9903], ["Cs", "2i", 0.4178, 0.8245, 0.5908], ["Al", "2i", 0.0921, 0.4137, 0.9031], ["Al", "2i", 0.2699, 0.2261, 0.7139], ["S", "2i", 0.0936, 0.1667, 0.8978], ["S", "2i", 0.1502, 0.1947, 0.5406], ["S", "2i", 0.1913, 0.455, 0.0852], ["S", "2i", 0.2577, 0.4853, 0.7247], ["S", "2i", 0.4562, 0.9038, 0.263]], "relaxed_in": "r²SCAN+rVV10", "starting_structure": "a guess, made by putting other elements into another crystal's structure, and relaxing or resizing it with learned potentials"}, "ground_state": {"method": "r²SCAN+rVV10", "program": "dft", "energy_above_hull_meV_per_atom": 0, "band_gap_eV": 3.55, "magnetic_order": "none"}, "notes_on_the_results": {"notes": ["Spin–orbit coupling doesn't change the gap in r²SCAN on this structure, and so is taken not to change HSE06's."]}, "run_times": {"this_property": ["HSE06 single point with band energies (22 atoms, 12 k-points, bands at 7 k-points): 19 s on 32 vCPUs (AMD EPYC).", "r²SCAN single point (22 atoms, 18 k-points): 24 s on 4 vCPUs (Intel Xeon).", "r²SCAN single point (22 atoms, 60 k-points): 17 s on 16 vCPUs (Intel Xeon).", "r²SCAN single point with band energies, 2 runs (22 atoms, 18 k-points): 15 s (bands at 37 k-points) and 48 s (bands at 94 k-points) on 16 vCPUs (Intel Xeon).", "r²SCAN+SOC single point with band energies (22 atoms, 18 k-points, with a search for the band edges over many further k-points): 40 s on 16 vCPUs (AMD EPYC).", "Together these used 44 vCPU-minutes.", "Of these, the runs added for a study of the band edges with spin–orbit coupling (methods run: r²SCAN, r²SCAN+SOC) used 34 vCPU-minutes.", "A calculation may also rest on runs that weren't added for it."]}}